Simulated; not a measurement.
{"formula": "Y4Si3S12", "space_group": "R3c", "property": "band gap", "method": {"name": "HSE06, without phonons or spin–orbit coupling, but for the values that name the coupling", "program": "dft", "known_error": "In our tests on 150 semiconductors to which it gave 1 to 4 eV, HSE06 missed the measured gap by 0.3 eV on average, and was up to about 1 eV too narrow in ionic ones."}, "notes": ["HSE06's band edges were sought on its k-mesh, at points where the ground state's bands lie at or near their edges, and where its own levels pointed to a narrower gap. So a place that symmetry doesn't fix is usually taken from those bands, and is only rough.", "Coordinates of k are in the reciprocal axes of the conventional cell."], "structure": {"cell": {"a": 18.958, "c": 7.722}, "sites": [["Y", "6a", 0, 0, 0], ["Y", "18b", 0.0073, 0.2351, 0.2192], ["Si", "18b", 0.1474, 0.4678, 0.333], ["S", "18b", 0.0655, 0.3978, 0.5332], ["S", "18b", 0.0864, 0.2036, 0.5132], ["S", "18b", 0.124, 0.0606, 0.2488], ["S", "18b", 0.1498, 0.3802, 0.1683]], "relaxed_in": "r²SCAN", "starting_structure": "a guess, made by putting other elements into another crystal's structure, and relaxing or resizing it with learned potentials"}, "values": {"band_gap_eV": 3.06, "gap_type": "direct", "valence_top_at": "near k = (0.13, 0.01, 0)", "conduction_bottom_at": "near k = (0.13, 0.01, 0)", "least_direct_gap_eV": 3.06, "band_gap_with_spin_orbit_eV": 3.05}, "measured": ["Measured: band gap 2.5 eV (trigonal)."], "ground_state": {"method": "r²SCAN", "program": "dft", "energy_above_hull_meV_per_atom": 16, "band_gap_eV": 2.48, "magnetic_order": "none"}, "notes_on_the_results": {"notes": ["The gap with spin–orbit coupling is HSE06's, less the 0.01 eV that the coupling takes from the gap in r²SCAN on this structure.", "The remaining notes are on the crystal's structure and ground state.", "The crystal lies 16 meV per atom above another structure of this formula, one built by analogy with a form of Gd₄Si₃S₁₂, in space group P2_1/c."]}, "run_times": {"this_property": ["HSE06 single point with band energies (38 atoms, 3×3×3 k-mesh, bands at 5 k-points): 74 s on 32 vCPUs (AMD EPYC).", "r²SCAN+SOC single point with band energies (38 atoms, 3×3×3 k-mesh, with a search for the band edges over many further k-points): 1.9 min on 16 vCPUs (AMD EPYC).", "Together these used 70 vCPU-minutes.", "Of these, the runs added for a study of the band edges with spin–orbit coupling (methods run: r²SCAN+SOC) used 31 vCPU-minutes.", "A calculation may also rest on runs that weren't added for it."]}}